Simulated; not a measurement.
{"series": "Slip in fcc Pb", "what_changes": "the fault or slip", "about": "These values are gathered from the members' own records, and the series may have further members that aren't given here. A pair of members is compared in the methods that have both. The methods disagree on it if two put it in opposite orders, each by more than any stated margin, and it's otherwise too close to tell if one is within that margin. Signs are counted likewise. A percentage is null where the mean size is within the margin. Agreement between methods doesn't show that they're right.", "quantities": [{"quantity": "the highest energy on the straight path, in mJ/m²", "methods_and_checks": ["r²SCAN relaxed a member in the DFT code, with plane waves and PAW, and any other functional is a single point on that structure, scaled to its own volume but for HSE06 and TASK. The energy of slip hasn't been checked against measurements."], "members": [{"member": "slip by 1/2[1 -1 0] on (1 1 0)", "r2SCAN": 125.0, "PBEsol": 179.0, "RPBE": 150.0, "LDA": 174.0}, {"member": "slip by 1/2[1 -1 0] on (1 1 1)", "r2SCAN": 113.0, "PBEsol": 148.0, "RPBE": 125.0, "LDA": 147.0}, {"member": "slip by 1/2[1 1 0] on (0 0 1)", "r2SCAN": 145.0, "PBEsol": 207.0, "RPBE": 159.0, "LDA": 204.0}, {"member": "slip by 1/6[1 1 -2] on (1 1 1)", "r2SCAN": 58.9, "PBEsol": 58.6, "RPBE": 56.0, "LDA": 58.9}, {"member": "slip by 1/6[1 1 -2] on (1 1 1), beside an intrinsic fault, as in twinning", "r2SCAN": 77.9, "PBEsol": 80.6, "RPBE": 77.8, "LDA": 79.9}], "agreement": {"margin": 5.0, "all methods": {"on_each_member's_sign": {"agree": 5, "disagree": 0}, "on_each_pair's_order": {"agree": 10, "disagree": 0}}, "PBEsol against r2SCAN": {"on_each_member's_sign": {"agree": 5, "disagree": 0}, "on_each_pair's_order": {"agree": 10, "disagree": 0}, "mean_difference": 30.7, "mean_absolute_difference_as_percent_of_the_mean_size": 29.6, "mean_absolute_difference_in_changes_between_members_as_percent_of_their_mean_size": 80.2}, "RPBE against r2SCAN": {"on_each_member's_sign": {"agree": 5, "disagree": 0}, "on_each_pair's_order": {"agree": 10, "disagree": 0}, "mean_difference": 9.6, "mean_absolute_difference_as_percent_of_the_mean_size": 10.4, "mean_absolute_difference_in_changes_between_members_as_percent_of_their_mean_size": 31.9}, "LDA against r2SCAN": {"on_each_member's_sign": {"agree": 5, "disagree": 0}, "on_each_pair's_order": {"agree": 10, "disagree": 0}, "mean_difference": 28.8, "mean_absolute_difference_as_percent_of_the_mean_size": 27.7, "mean_absolute_difference_in_changes_between_members_as_percent_of_their_mean_size": 75.2}}}]}